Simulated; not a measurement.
{"series": "Core-level shifts of the host's atoms around a guest on a site of Ga next to Si on a site of Ga in zinc-blende GaP", "what_changes": "the guest and the charge, and with them at times the shape or the kind of site", "about": "These values are gathered from the members' own records, and the series may have further members that aren't given here. A pair of members is compared in the methods that have both. The methods disagree on it if two put it in opposite orders, each by more than any stated margin, and it's otherwise too close to tell if one is within that margin. Signs are counted likewise. A percentage is null where the mean size is within the margin. Agreement between methods doesn't show that they're right.", "quantities": [{"quantity": "the P 2p shift of any P that is bonded to H, or else of the defect's own P, or else of the one whose bonds it changes most, or if our count of bonds finds none, of the one within 5.5 Å that has the largest initial-state shift, against its own site in the perfect crystal (or, if it's on none, the mean of the sites), in eV", "methods_and_checks": ["Each is a ΔSCF shift in VASP, with a whole core hole, on r²SCAN's structure in a cell of 216 sites, and is positive for a higher binding energy. A small v is a vacancy. This method missed its lab check: r²SCAN's shifts of hosts' atoms were a mean 56% off those measured for the same bonds at surfaces, at interfaces and in films, mostly too large at charged defects and too small at neutral ones, and its shifts of guests were 89% off. That of Si–H in silicon had the wrong sign, and no metal's line was checked. In our tests on a few gas molecules, the frozen core of this PAW file for P made P 2p shifts about 8% larger than all-electron ΔSCF's in PySCF. With one k-point, atoms that should be alike beside a deep defect in silicon can differ in their places and shifts, and the most shifted of them is the one given. This host has shown the same error."], "members": [{"member": "Cd_Ga–Si_Ga(0)", "note": "The P is on or near a site of its own, 2.2 Å from the nearest part of the defect, and has 1 Si at 2.24 Å, 2 Ga at 2.37 Å and 1 Cd at 2.53 Å.", "r²SCAN": 0.03, "HSE06": 0.03, "PBEsol": 0.03}, {"member": "Mg_Ga–Si_Ga(0)", "note": "The P is on or near a site of its own, 2.2 Å from the nearest part of the defect, and has 1 Si at 2.24 Å, 2 Ga at 2.37 Å and 1 Mg at 2.50 Å. Another P's initial-state shift in r²SCAN is the other way, +0.43 eV against this one's -0.17.", "r²SCAN": -0.05, "HSE06": -0.04, "PBEsol": -0.06}, {"member": "Si_Ga–Si_Ga(0)", "note": "The P is on or near a site of its own, 2.3 Å from the nearest part of the defect, and has 2 Si at 2.25 to 2.28 Å and 2 Ga at 2.39 Å. Another P's initial-state shift in r²SCAN is the other way, -0.74 eV against this one's +0.35.", "r²SCAN": 0.28, "HSE06": 0.29, "PBEsol": 0.26}], "agreement": {"margin": 0.1, "all methods": {"on_each_member's_sign": {"agree": 1, "disagree": 0, "too_close_to_tell": 2}, "on_each_pair's_order": {"agree": 2, "disagree": 0, "too_close_to_tell": 1}}, "HSE06 against r²SCAN": {"on_each_member's_sign": {"agree": 1, "disagree": 0, "too_close_to_tell": 2}, "on_each_pair's_order": {"agree": 2, "disagree": 0, "too_close_to_tell": 1}, "mean_difference": 0.00667, "mean_absolute_difference_as_percent_of_the_mean_size": 5.6, "mean_absolute_difference_in_changes_between_members_as_percent_of_their_mean_size": 3.0}, "PBEsol against r²SCAN": {"on_each_member's_sign": {"agree": 1, "disagree": 0, "too_close_to_tell": 2}, "on_each_pair's_order": {"agree": 2, "disagree": 0, "too_close_to_tell": 1}, "mean_difference": -0.01, "mean_absolute_difference_as_percent_of_the_mean_size": 8.3, "mean_absolute_difference_in_changes_between_members_as_percent_of_their_mean_size": 6.1}}}]}